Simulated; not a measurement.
{"film": "amorphous In–Ga–Zn oxide (In:Ga:Zn = 2:1:3)", "defect": "one H in an oxygen vacancy", "series": "Single H atoms in oxygen vacancies in amorphous In–Ga–Zn oxide (In:Ga:Zn = 2:1:3), from site to site", "method": "Plane-wave PAW DFT in our DFT code, at the one k-point (¼, ¼, ¼) and at the film's own fixed lattice. r²SCAN found the structures, with the middle of a smooth cutoff at 330 eV in the searches and then at 540 eV. HSE06, DD-PBE0 and HISS are single points at those structures, at 510 eV. DD-PBE0 has 1/ε∞ = 0.26 of exact exchange, by the film's calculated ε∞, and HISS is a double range-separated hybrid. An even number of electrons was relaxed without spin, and then tested for a lower magnetic state in r²SCAN, but in the hybrids only at saddles with a narrow gap. \"HSE06, relaxed\" is no single point, but has each structure converged again in HSE06. At each charge DFT relaxed starting structures about the site, and for a full shell that stayed there a learned potential proposed more. The lowest form at the site was taken, which needn't be the lowest in the cell. Where hops were searched, it then settled, step by step, into any lower minimum that it reaches with its electrons kept, either over less than 0.2 eV or, if that minimum is no hop away, by a way no higher than its lowest hop. Values are for the settled form unless they say otherwise. Only forms with the H on metal were searched, and a hydroxyl beside trapped electrons may lie lower. Further electrons count as the defect's if a metal within 4.2 Å of the H has a good share of them, so their trap may be a new bond beside it. Some starts at −1 moved metals or an O by 1 to 3 Å to make room for one, and how fast such a form arises is unknown. The learned potential followed up only the first round of those starts, and only where that gave a new or lower form. A hop moves an O or H by over 1.5 Å to another site, or changes what an H is bonded to. It keeps any trapped electrons at every minimum and saddle on its way, and in r²SCAN has a barrier back of at least 0.15 eV. Its barrier is r²SCAN's highest saddle over the start, with no zero-point energy or correction for images. Where it has several, those within 0.1 eV of that one were tested too, and some lower ones, as where its prefactor is large. Its rate adds the waiting time over any of them that lengthens the wait by a quarter or more in some method. An untested one may still be the slowest. A rate is along that one way, and counts no time in any minimum but the start. A hop's end may fall further. A single hop may be undone, so these aren't the activation energies of diffusion. Climbing-image nudged elastic bands (NEBs) ran towards the likeliest neighbouring minima. A saddle was sought at each hump, and any that converged was relaxed down both sides, until saddles, or NEBs with no hump, joined the two ends, or a few rounds had run. The lowest hops found are given, with each sort of end in turn. Rates are from harmonic transition-state theory with quantum modes and no thermal expansion, times Skodje and Truhlar's tunnelling factor for a parabolic barrier. A prefactor is one saddle's rate divided by exp(−barrier/kT), so it includes the zero-point energy, which the barrier leaves out. Every method's rate has r²SCAN's prefactor, in which any other mode within 15 cm⁻¹ of zero counts as 15. The modes are the whole cell's, at the lower cutoff. Structures and charges are r²SCAN's. In, Ga and Zn count as bonded to O within 2.65, 2.35 and 2.5 Å, and to H within 2.45, 2.2 and 2.25. A bond to O is broken or made if it passes that by 0.15 Å on both sides. Coordinates are in Å from the O, the vacant site, the H or the middle of two H.", "film's_making": "The film is modelled by 7 cubic, periodic and stoichiometric cells of 162 atoms, with no surface and no hydrogen of their own. A learned potential cooled each from a melt, at 10 K/ps from 1,900 to 700 K, at no pressure. 3 more of this film's cells were dropped for beginning to crystallise. r²SCAN relaxed the cells to zero pressure, though a cube keeps a shear stress of about 1 GPa, and aged them: it put a vacancy (neutral, and +2) or a proton at each O, or a hydride beside each metal atom, relaxed, undid that and relaxed again, and kept any form that was over 0.04 eV lower with no O–O or metal–metal bond. A wider search can still find lower ones. A sputtered or ALD film isn't made so, and its structure may differ.", "known_errors": "At 34 sites r²SCAN's search was repeated with twice the effort and another seed. Of their 50 lowest barriers, 37 stayed within 0.05 eV. The rest moved by a median of 24%, and three several-fold, mostly as the defect began in another form. At the full cutoff and with opposite finite differences, 12 hops' r²SCAN prefactors moved by 0.08 of a decade (root mean square; 20%), but the harmonic approximation itself wasn't tested. Converged again in cells eight times as large, in r²SCAN at the lower cutoff, 61 barriers moved by 0.10 eV (root mean square; 12% of their mean), and most where the defect rearranges the film widely. Nine more had saddles whose filled level lay over r²SCAN's conduction edge or within 0.3 eV of it, and at least four of those ionised. Even with their electrons kept at the defect, the nine fell by 25% on average (17% in HSE06 at those structures), and two by over 75%. At the same structures, 31 r²SCAN barriers differed in VASP by 0.05 eV (root mean square; 6%). Against the RPA at the same structures, 36 barriers of defects with H were on average 12% lower in r²SCAN, and 7 to 8% in HSE06 and DD-PBE0, while HISS's scattered by 12%. For 24 of bare vacancies, the root mean square difference was 5% in HSE06 and DD-PBE0, 10% in r²SCAN and 14% in HISS.", "lab_check": "We found no measured barrier or rate that is known to be this defect's, so these values are unchecked. Models of films' anneals and transistors' drift that were built on like calculations have missed their tests against measurements.", "cell": {"atoms": "In24 Ga12 Zn36 O90", "side_Å": 12.71, "film's_density_g/cm³": 6.06}, "site": "cell 5, site 88 (InZn2), an O that was chosen at random, apart from its cell's others", "charges": [{"charge": "+1", "start": {"vacant_O_site_in_the_perfect_film": {"its_metals_(and_how_many_O_each_has)": "Zn at 1.88 Å (4 O), Zn at 1.92 Å (4 O), In at 2.04 Å (5 O)", "Bader_charge_e": -1.28, "electron's_potential_energy_over_the_mean_at_O_eV": 0.29}, "hydrogen_is": "H on metal", "hydrogen": [{"nearest_O_Å": 2.939, "its_metals": "Zn at 1.67 Å (3 O), In at 1.91 Å (4 O)", "Bader_charge_e": -0.43}]}, "search": "36 relaxations at neighbouring places, 28 NEBs and 33 saddles", "hops": [{"hop": "from H on metal to a hydroxyl", "saddles_on_the_way": 1, "H_moves_Å": [2.96], "film's_change": {"furthest_move": "O by 0.70 Å", "move_over_0.5_Å": "1 O", "bonds_broken": "1 In–O"}, "saddle": {"its_unstable_mode_moves_most": "H", "hydrogen": [{"nearest_O_Å": 1.536, "its_metals": "Zn at 1.72 Å (3 O), In at 1.84 Å (4 O)", "Bader_charge_e": -0.11}], "atoms_within_3.5_Å_of_the_moving_H_xyz": "H 0.00 0.00 0.00; O 1.17 0.41 0.91; Zn -0.16 -0.61 -1.60; In -0.81 -0.98 1.33; Zn 2.18 0.97 -0.70; O 1.70 0.02 -2.27; O 1.05 -2.22 1.54; O -1.10 0.61 2.79; Zn 1.37 -2.77 -0.40; O 0.65 -2.35 -2.05; O -1.05 0.27 -3.07; In 0.91 1.36 2.88; O -1.43 3.02 -0.22; In 2.85 -0.95 1.55", "imaginary_wavenumber_cm⁻¹": 1100}, "end": {"hydrogen_is": "a hydroxyl", "hydrogen": [{"nearest_O_Å": 0.978, "next_O_Å": 2.15, "between_those_O_Å": 3.13, "nearest_O's_metals": "Zn at 2.02 Å (4 O), In at 2.24 Å (5 O), In at 2.51 Å (4 O)", "Bader_charge_e": 0.59}], "trapped_electrons": {"of_the_highest_filled_level": "In with 4 O has 21% (and gains 0.76 e), Zn with 3 O has 16% (and gains 0.36 e)", "closest_of_those_metals": "In–Zn at 2.66 Å, against 3.24 in the perfect film"}}, "end_over_the_start_eV": {"r²SCAN": -0.44, "HSE06": -0.56, "DD-PBE0": -0.55, "HISS": -0.48, "HSE06, relaxed": -0.56}, "barrier_eV": {"r²SCAN": 1.37, "HSE06": 1.43, "DD-PBE0": 1.44, "HISS": 1.59, "HSE06, relaxed": 1.43}, "barrier's_range_across_methods": {"eV": 0.22, "percent_of_their_mean": 15}, "zero-point_change_eV": -0.05, "rates": {"100 °C": {"prefactor_THz": 130.0, "log10_of_the_rate_per_second": {"r²SCAN": -4.4, "HSE06": -5.1, "DD-PBE0": -5.4, "HISS": -7.3, "HSE06, relaxed": -5.2}, "range_in_decades": 3.0, "H's_rate_over_D's": 2.6}, "250 °C": {"prefactor_THz": 68.0, "log10_of_the_rate_per_second": {"r²SCAN": 0.6, "HSE06": 0.1, "DD-PBE0": -0.1, "HISS": -1.5, "HSE06, relaxed": 0.1}, "range_in_decades": 2.1, "H's_rate_over_D's": 1.8}, "400 °C": {"prefactor_THz": 53.0, "log10_of_the_rate_per_second": {"r²SCAN": 3.5, "HSE06": 3.0, "DD-PBE0": 2.9, "HISS": 1.8, "HSE06, relaxed": 3.0}, "range_in_decades": 1.6, "H's_rate_over_D's": 1.6}}}, {"hop": "from H on metal to a hydroxyl", "saddles_on_the_way": 1, "H_moves_Å": [2.86], "film's_change": {"furthest_move": "In by 0.49 Å"}, "saddle": {"its_unstable_mode_moves_most": "H", "hydrogen": [{"nearest_O_Å": 1.503, "its_metals": "In at 2.11 Å (4 O), Zn at 2.13 Å (3 O)", "Bader_charge_e": -0.03}], "atoms_within_3.5_Å_of_the_moving_H_xyz": "H 0.00 0.00 0.00; O -0.10 -1.49 -0.12; In 0.23 1.43 1.54; Zn 0.76 1.54 -1.27; Zn 0.25 -1.23 -2.10; Zn 2.42 -0.36 -0.10; O 1.78 -0.12 -1.82; Ga -2.00 -1.80 0.27; O 2.08 0.10 1.87; O -1.19 0.54 2.73; O -3.09 -0.20 0.37; O -2.15 -2.11 -1.75", "imaginary_wavenumber_cm⁻¹": 1310}, "end": {"hydrogen_is": "a hydroxyl", "hydrogen": [{"nearest_O_Å": 0.972, "next_O_Å": 2.52, "between_those_O_Å": 3.42, "nearest_O's_metals": "Ga at 2.02 Å (5 O), Zn at 2.17 Å (4 O), In at 2.31 Å (5 O)", "Bader_charge_e": 0.57}], "trapped_electrons": {"of_the_highest_filled_level": "In with 4 O has 19% (and gains 0.73 e), Zn with 3 O has 16% (and gains 0.40 e)", "closest_of_those_metals": "In–Zn at 2.64 Å, against 3.24 in the perfect film"}}, "end_over_the_start_eV": {"r²SCAN": -0.02, "HSE06": -0.09, "DD-PBE0": -0.08, "HISS": 0.01, "HSE06, relaxed": -0.09}, "barrier_eV": {"r²SCAN": 1.41, "HSE06": 1.48, "DD-PBE0": 1.5, "HISS": 1.73, "HSE06, relaxed": 1.48}, "barrier's_range_across_methods": {"eV": 0.33, "percent_of_their_mean": 21}, "zero-point_change_eV": -0.09, "rates": {"100 °C": {"prefactor_THz": 1300.0, "log10_of_the_rate_per_second": {"r²SCAN": -3.9, "HSE06": -4.9, "DD-PBE0": -5.2, "HISS": -8.3, "HSE06, relaxed": -5.0}, "range_in_decades": 4.4, "H's_rate_over_D's": 4.4}, "250 °C": {"prefactor_THz": 350.0, "log10_of_the_rate_per_second": {"r²SCAN": 1.0, "HSE06": 0.3, "DD-PBE0": 0.1, "HISS": -2.2, "HSE06, relaxed": 0.2}, "range_in_decades": 3.1, "H's_rate_over_D's": 2.3}, "400 °C": {"prefactor_THz": 230.0, "log10_of_the_rate_per_second": {"r²SCAN": 3.8, "HSE06": 3.3, "DD-PBE0": 3.1, "HISS": 1.4, "HSE06, relaxed": 3.2}, "range_in_decades": 2.4, "H's_rate_over_D's": 1.8}}}, {"hop": "from H on metal to a hydroxyl", "saddles_on_the_way": 1, "H_moves_Å": [3.0], "film's_change": {"furthest_move": "Zn by 0.42 Å", "bonds_made": "1 Zn–O"}, "saddle": {"its_unstable_mode_moves_most": "H", "hydrogen": [{"nearest_O_Å": 1.624, "its_metals": "Zn at 1.86 Å (3 O), In at 2.18 Å (4 O)", "Bader_charge_e": -0.04}], "atoms_within_3.5_Å_of_the_moving_H_xyz": "H 0.00 0.00 0.00; O -0.30 1.60 0.01; Zn 0.82 -1.27 -1.09; In 0.32 -1.44 1.61; Ga -2.14 1.54 0.15; O 2.25 -0.50 1.45; O 0.04 -0.51 -2.72; O -2.91 0.13 -0.79; Zn 3.18 0.14 -0.15; Zn -1.85 0.00 -2.60; O 0.05 -0.11 3.29; O 2.73 -0.79 -1.74; In 0.17 2.87 -1.72", "imaginary_wavenumber_cm⁻¹": 1128}, "end": {"hydrogen_is": "a hydroxyl", "hydrogen": [{"nearest_O_Å": 0.971, "next_O_Å": 2.83, "between_those_O_Å": 3.76, "nearest_O's_metals": "Ga at 1.93 Å (4 O), In at 2.35 Å (5 O), Zn at 2.47 Å (5 O)", "Bader_charge_e": 0.58}], "trapped_electrons": {"of_the_highest_filled_level": "In with 4 O has 19% (and gains 0.72 e), Zn with 3 O has 16% (and gains 0.41 e)", "closest_of_those_metals": "In–Zn at 2.66 Å, against 3.24 in the perfect film"}}, "end_over_the_start_eV": {"r²SCAN": -0.19, "HSE06": -0.26, "DD-PBE0": -0.25, "HISS": -0.15, "HSE06, relaxed": -0.27}, "barrier_eV": {"r²SCAN": 1.5, "HSE06": 1.59, "DD-PBE0": 1.61, "HISS": 1.81, "HSE06, relaxed": 1.58}, "barrier's_range_across_methods": {"eV": 0.32, "percent_of_their_mean": 20}, "zero-point_change_eV": -0.09, "rates": {"100 °C": {"prefactor_THz": 2800.0, "log10_of_the_rate_per_second": {"r²SCAN": -4.8, "HSE06": -6.0, "DD-PBE0": -6.3, "HISS": -9.1, "HSE06, relaxed": -5.8}, "range_in_decades": 4.3, "H's_rate_over_D's": 3.3}, "250 °C": {"prefactor_THz": 1100.0, "log10_of_the_rate_per_second": {"r²SCAN": 0.6, "HSE06": -0.2, "DD-PBE0": -0.4, "HISS": -2.4, "HSE06, relaxed": -0.1}, "range_in_decades": 3.0, "H's_rate_over_D's": 2.1}, "400 °C": {"prefactor_THz": 790.0, "log10_of_the_rate_per_second": {"r²SCAN": 3.7, "HSE06": 3.0, "DD-PBE0": 2.8, "HISS": 1.3, "HSE06, relaxed": 3.1}, "range_in_decades": 2.4, "H's_rate_over_D's": 1.8}}}]}], "note_on_the_runs": "A run of rough relaxations has up to four, with the time of all and the steps of the longest.", "run_times": ["rough r²SCAN relaxations of a search, in our DFT code, 9 runs (162 atoms): 171 to 394 s each on 8 vCPUs (AMD EPYC).", "rough r²SCAN bands, with their saddles and descents, in our DFT code, 28 runs (162 atoms): 84 to 1,810 s each on 8 vCPUs (AMD EPYC, Intel Xeon).", "r²SCAN saddle search and single point, in our DFT code, 3 runs (162 atoms): 359 to 686 s each on 8 vCPUs (AMD EPYC, Intel Xeon).", "single points in HSE06, DD-PBE0, HISS, with the search for lower states, in our DFT code, 6 runs (162 atoms): 39 to 53 s each on one H100.", "HSE06 saddle search and single point, in our DFT code, 3 runs (162 atoms): 29 to 31 s each on one H100.", "r²SCAN relaxation and single point, in our DFT code, 3 runs (162 atoms): 184 to 266 s each on 8 vCPUs (AMD EPYC, Intel Xeon).", "HSE06 relaxation and single point, in our DFT code, 3 runs (162 atoms): 26 to 29 s each on one H100.", "the whole cell's rough r²SCAN force constants, by finite differences, in our DFT code, 4 runs (162 atoms): 181 to 206 s each on one H100."]}